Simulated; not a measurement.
{"formula": "Y3RhC4", "space_group": "Immm", "property": "orbital make-up of the electronic states", "method": {"name": "r²SCAN, with Löwdin's projections of the states", "program": "our DFT code", "known_error": "In our tests on 61 crystals, our DFT code and VASP agreed within 0.05 eV on a centre and 1 point on a share nine times in ten, but another choice of orbitals often changes a share by 10 to 60% of itself, and typically moves a centre by 0.1 eV, or by 0.3 for an early metal's d and 0.7 for a metal's p."}, "notes": ["Our DFT code projects the states on free atoms' orbitals, made orthogonal by Löwdin's method, and our own script averages over energy, so counts and shares are approximate.", "A shell's centre is the mean energy of the middle 80% of its filled states, over all its element's atoms, and its marks are the means around their 10% and 90% points. Its count includes its share of the bonds, so a formally empty shell has one too.", "Energies are from the Fermi level, and states are counted down to −12 eV, or −17 for Y 4d and C 2p. A shell may have gaps between its marks, so its centre is a mean and needn't be a level. Weight in a distant band can pull a mark far out, and the centre too.", "Densities of states are of both spins, and are converged to about 5%, except beside narrow peaks and in dips. Those at the Fermi level are averaged over about 0.1 eV, so beside a steep edge they take in its tail.", "The rest of the states lies in shells that aren't named, such as most elements' outer s, or in no orbital, as between the atoms. Most metals' empty p shells aren't projected on, so their neighbours' counts and shares take in part of that weight.", "The d shell of Y is wide enough to take in part of the neighbours' states, so its weight in the filled states and at the Fermi level can be too high."], "structure": {"cell": {"a": 3.715, "b": 4.62, "c": 12.998}, "sites": [["Y", "2a", 0, 0, 0], ["Y", "4j", 0.5, 0, 0.3139], ["Rh", "2c", 0.5, 0.5, 0], ["C", "8l", 0, 0.3437, 0.3746]], "relaxed_in": "r²SCAN", "starting_structure": "a guess, made by putting other elements into a known structure and scaling its cell"}, "values": {"filled_shells": {"Y 4d": {"electrons_per_atom": 1.9, "centre_eV": -3.35, "lower_mark_eV": -9.8, "upper_mark_eV": -0.5}, "Rh 4d": {"electrons_per_atom": 8.0, "centre_eV": -3.0, "lower_mark_eV": -5.5, "upper_mark_eV": -1.5}, "C 2p": {"electrons_per_atom": 3.2, "centre_eV": -4.36, "lower_mark_eV": -8.8, "upper_mark_eV": -1.0}}, "states_at_the_fermi_level_per_eV_per_atom": 0.42, "mean_states_per_eV_per_atom_in_ranges_from_the_fermi_level": {"−1.5 to 0 eV": 0.41, "−0.3 to 0 eV": 0.44, "0 to 0.3 eV": 0.38, "0 to 1.5 eV": 0.35}, "shares_at_the_fermi_level_percent": {"Y 4d": 41, "C 2p": 36, "Rh 4d": 15, "the rest": 7}, "states_at_the_fermi_level_per_eV_per_atom_of_its_element": {"Y 4d": 0.47, "Rh 4d": 0.52, "C 2p": 0.31}}, "ground_state": {"method": "r²SCAN", "program": "our DFT code", "energy_above_hull_meV_per_atom": 83, "magnetic_order": "none"}, "notes_on_the_results": {"notes": ["Within 1.5 eV of the Fermi level the density of states, per eV and atom and averaged over about 0.1 eV, is highest (0.50) at −0.85 eV. Within 1.5 eV of the Fermi level it is lowest (0.19) at +0.70 eV."]}, "run_times": {"this_property": ["Our DFT code, r²SCAN single point with density of states (8 atoms, 10×10×10 k-mesh, 18×18×18 k-mesh for the density of states): 22 s on 16 vCPUs (AMD EPYC)."]}}